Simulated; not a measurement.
{"step": "AlI3* → AlI2* + I*", "face": "IrAl(110)", "method": "r²SCAN+rVV10 single points in two plane-wave PAW programs, our DFT code and VASP 6.6.1 (at 600 eV, mostly on its GW or hard potentials, with real-space projectors and from a rough start in RPBE), on a saddle and the minima on its two sides, as rev-vdW-DF2 made them from a learned potential's path. They share the slab of 64 atoms, the k-mesh and the smearing. Both values are without spin, so that they can be compared. rev-vdW-DF2 found no moment at the saddle, though r²SCAN may have a lower, magnetic state. The minima needn't be the lowest states of the reactants and products, and a star marks what is adsorbed. This tests the programs, and says nothing of the functional's own error.", "bonded": {"before": "Al to 1 Al and 1 Ir; I to 1 Ir; I to 1 Al and 1 Ir", "top": "Al to 1 Al and 1 Ir; I to 1 Ir; I to 1 Al and 1 Ir", "after": "Al to 1 Ir; I to 1 Ir; I to 1 Al and 2 Ir"}, "top_above_the_minimum_before_it_eV": {"our DFT code": 0.009, "VASP": 0.008, "difference": "0.001 eV, of values near zero"}, "top_above_the_minimum_after_it_eV": {"our DFT code": 0.112, "VASP": 0.109, "difference": "0.003 eV, 2.7% of their mean size"}, "run_times": ["r²SCAN+rVV10 single point on a slab in our DFT code, with a search for lower electronic states, 3 runs (68 atoms): 96 to 194 s each on 16 vCPUs (AMD EPYC, Intel Xeon)."]}